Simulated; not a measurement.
{"material": "Pm-3m HfRu(110) on P4₂/mnm MgF₂(110)", "family": "metals on semiconductors and insulators", "design": {"substrate": "MgF2", "film": "HfRu", "fit": 1}, "method": "One abrupt interface between two stoichiometric slabs in vacuum, at 0 K, with the film strained to the substrate. Indices are on the axes of each space group's standard setting. Each crystal was relaxed beforehand in r²SCAN+rVV10 in VASP. The learned potential PET-MAD ranked its faces and endings, and with D3 chose the arrangement, and but for magnetic metals and some other magnets set the film's thinning and inner displacements and each slab's far face, which DFT holds as they are. r²SCAN+rVV10 in our DFT code (PAW, 480 eV, dipole correction) relaxed up to 6 Å on each side of the interface, and the same atoms of each slab alone, for up to three pairs of endings. The values are those of the pair with the highest work of separation less the cost of its two cuts, which is the potential's less what the bare slabs gain in DFT. Band edges are those of the unstrained bulk crystals in HSE06, plus any spin–orbit shift from r²SCAN in VASP, lined up by the atoms' potentials in each slab's middle, and followed to the interface along any field there.", "check_against_measurements": {"summary": "The barriers were compared with published measurements on 249 pairs, whatever face was measured and with a pair's two barriers related by its measured gap, and were 0.45 eV off for electrons and 0.53 for holes (root mean square), with the largest misses on wide gaps. Their differences between two substrates under one metal beat predicting none, though for electrons only narrowly without the gaps of over 5 eV, but those between two metals on one substrate didn't: they were 0.44 eV off against 0.38, though 70% of those measured at 0.2 eV or more had the right sign. The works were compared with those of 62 pairs, mostly from liquid drops on ceramics or glass and then raised by 28% (the median by which the solid metals' calculated surface energies exceed their liquids' measured surface tensions), and were 0.76 J/m² too high on average, most of all on nitrides, SiC and diamond, and their differences were worse than predicting none (1.04 against 0.54 J/m²). The dipole is unchecked. Where two metals' barriers were calculated to differ by 0.65 eV or more, the measured difference was typically a third of that, so a ranking of metals is the calculation's, and may not hold in real contacts. The 25 electron barriers that were calculated at 0.6 eV or less, with 1.5 eV or more for holes, were 0.5 eV too low on average. About a fifth of the library was added after this comparison: most of its magnets, ordered alloys and semimetals, every crystal of over 24 atoms, and those with Pr, Nd or a noble gas. Eleven electron barriers with those metals, seven of them Cr's, were then 0.77 eV off, or 0.43 without Cr on BN, which was 2.2 eV too low. Three more were stopped unfinished.", "properties": {"electron barrier": {"bar": "missed, with an error in a change of substrate of 0.63 eV, against a bar of 0.40 and 1.31 for predicting no change", "least_change_taken_as_resolved": "0.65 eV"}, "hole barrier": {"bar": "missed, with an error in a change of substrate of 0.80 eV, against a bar of 0.40 and 1.71 for predicting no change", "least_change_taken_as_resolved": "0.8 eV"}}, "failed": {"a barrier's change between two metals on one substrate": "an error of 0.44 eV, against a bar of 0.40 and 0.38 for predicting no change", "work of separation": "an error in a change of 1.04 J/m², against a bar of 0.45 and 0.54 for predicting no change"}}, "known_limit": "Against measurements of liquid metals on crystals with a gap, this method's works of separation did worse than predicting no change. They are those of ideal, clean faces, and can be many times the measured ones, above all on diamond, SiC and nitrides.", "warnings": ["Nothing tests how far the two crystals would react in time, or whether this interface could be grown. Other faces, endings or oxygen contents can give very different values."], "substrate": {"formula": "MgF2", "space_group": "P4_2/mnm", "lattice_lengths_A": [4.586, 4.586, 3.027], "face": "(110)", "cells_in_the_ending": 1, "outer_planes_before_relaxing": "F, Mg₂F₂ at 1.3 Å, F at 2.6 Å", "on_the_relaxed_bare_face": "each element's outermost atom lies at a depth of 0.0 Å for F and 1.1 Å for Mg", "hse06_gap_eV": 9.63, "r2scan_rvv10_gap_without_spin_orbit_coupling_eV": 8.14, "spin_orbit_coupling_included": false, "bare_ionisation_energy_eV": 11.37, "bare_electron_affinity_eV": 1.74}, "film": {"formula": "HfRu", "space_group": "Pm-3m", "lattice_lengths_A": [3.219, 3.219, 3.219], "face": "(110)", "cells_in_the_ending": 1, "outer_planes_before_relaxing": "HfRu, HfRu at 2.3 Å", "on_the_relaxed_bare_face": "each element's outermost atom lies at a depth of 0.0 Å for Hf and 0.2 Å for Ru", "note": "The lattice lengths are the unstrained crystal's, and the bare levels the strained film's.", "bare_work_function_eV": 4.47}, "fit": "4 cells of HfRu(110) on 3 of MgF₂(110), with [001] along [1-10], in 58.9 Å² and 156 atoms; the film is strained by +0.7% and −0.3% in the plane and +0.0% along its normal", "values": {"electron_barrier_eV": 2.94, "hole_barrier_eV": 6.69, "work_of_separation_J_per_m2": 0.9, "shortest_distance_across_A": 2.22, "interface_dipole_eV": -0.21}, "standard_errors": {}, "definitions": {"electron_barrier_eV": "The substrate's conduction edge less the Fermi level.", "hole_barrier_eV": "The Fermi level less the substrate's valence edge.", "work_of_separation_J_per_m2": "The energy to part the interface into two relaxed slabs, with the film still strained.", "shortest_distance_across_A": "The shortest distance between an atom of the substrate and one of the film.", "interface_dipole_eV": "How far joining raises the film's levels against the substrate's, from where a common vacuum level puts them."}, "search": ["the learned potential PET-MAD, with D3's dispersion, relaxed 32 placings, and has a work of separation of 1.12 J/m² for this one", "MgF₂ ends, before relaxing and in one cell of its face, in F, Mg₂F₂ at 1.3 Å, F at 2.6 Å", "HfRu ends, before relaxing and in one cell of its face, in HfRu, HfRu at 2.3 Å"], "other_endings": [], "bonding": "shortest distance across 2.22 Å (Hf–F, the film's atom first); contacts within 1.17 times their covalent radii and 0.7 Å of both atoms' shortest: Hf–F 3.4 per nm² at 2.22–2.23 Å, Ru–F 1.7 per nm² at 2.31 Å, Ru–Mg 1.7 per nm² at 3.02 Å, Hf–Mg 3.4 per nm² at 3.53–3.54 Å", "structure": {"cell_A": [[0.0, 6.486, 0.0], [-9.08, 0.0, 0.0], [0.0, 0.0, 46.08]], "symbols": "F Mg Mg F F F F Mg Mg F F F F Mg Mg F F F F Mg Mg F F F F Mg Mg F F F F Mg Mg F F F F Mg Mg F F F F Mg Mg F F F F Mg Mg F F F F Mg Mg F F F F Mg Mg F F F F Mg Mg F F F F Mg Mg F F F F Mg Mg F F F F Mg Mg F F F F Mg Mg F F F F Mg Mg F F F F Mg Mg F F F Hf Ru Hf Ru Hf Ru Hf Ru Hf Ru Hf Ru Hf Ru Hf Ru Hf Ru Hf Ru Hf Ru Hf Ru Hf Ru Hf Ru Hf Ru Hf Ru Hf Ru Hf Ru Hf Ru Hf Ru Hf Ru Hf Ru Hf Ru Hf Ru", "substrate_atoms": 108, "positions_from_the_learned_potential_A": [[-6.06, 0.01, 6.98], [-6.05, 3.24, 8.39], [-4.54, 0.0, 8.13], [-4.54, 2.02, 8.18], [-4.54, 4.47, 8.17], [-6.06, 6.48, 9.54], [-6.05, 3.25, 10.3], [-6.05, 0.0, 11.51], [-4.54, 3.24, 11.59], [-4.54, 5.2, 11.55], [-4.54, 1.29, 11.55], [-6.05, 3.24, 12.84], [-6.05, 0.0, 13.53], [-6.05, 3.24, 14.81], [-4.54, 0.0, 14.81], [-4.54, 1.96, 14.81], [-4.54, 4.52, 14.81], [-6.05, 0.0, 16.09], [-6.05, 3.24, 16.77], [-6.05, 0.0, 18.05], [-4.54, 3.24, 18.05], [-4.54, 5.21, 18.05], [-4.54, 1.28, 18.05], [-6.05, 3.24, 19.33], [-6.05, 0.0, 20.01], [-6.05, 3.25, 21.23], [-4.55, 6.48, 21.32], [-4.54, 1.96, 21.36], [-4.53, 4.52, 21.28], [-6.05, 6.4, 22.71], [-6.05, 3.39, 23.17], [-6.05, 0.07, 24.82], [-4.56, 3.29, 24.4], [-4.43, 5.24, 24.84], [-4.52, 1.32, 24.47], [-6.06, 3.25, 25.6], [-3.03, 0.01, 6.98], [-3.02, 3.24, 8.39], [-1.52, 0.0, 8.13], [-1.51, 2.02, 8.18], [-1.51, 4.47, 8.17], [-3.03, 6.48, 9.54], [-3.03, 3.25, 10.3], [-3.03, 0.0, 11.51], [-1.51, 3.24, 11.59], [-1.51, 5.2, 11.55], [-1.51, 1.29, 11.55], [-3.03, 3.24, 12.84], [-3.03, 0.0, 13.53], [-3.03, 3.24, 14.81], [-1.51, 0.0, 14.81], [-1.51, 1.96, 14.81], [-1.51, 4.52, 14.81], [-3.03, 0.0, 16.09], [-3.03, 3.24, 16.77], [-3.03, 0.0, 18.05], [-1.51, 3.24, 18.05], [-1.51, 5.21, 18.05], [-1.51, 1.28, 18.05], [-3.03, 3.24, 19.33], [-3.03, 0.0, 20.01], [-3.02, 3.24, 21.26], [-1.51, 6.47, 21.28], [-1.51, 1.96, 21.35], [-1.51, 4.52, 21.29], [-3.03, 6.44, 22.61], [-3.02, 3.34, 23.23], [-2.98, 0.08, 24.58], [-1.51, 3.29, 24.49], [-1.51, 5.22, 24.55], [-1.51, 1.36, 24.38], [-3.1, 3.13, 25.78], [-0.0, 0.01, 6.98], [-9.08, 3.24, 8.39], [-7.57, 0.0, 8.13], [-7.56, 2.02, 8.18], [-7.56, 4.47, 8.17], [-0.0, 6.48, 9.54], [-0.0, 3.25, 10.3], [-9.08, 0.0, 11.51], [-7.57, 3.24, 11.59], [-7.57, 5.2, 11.55], [-7.57, 1.29, 11.55], [0.0, 3.24, 12.84], [0.0, 0.0, 13.53], [0.0, 3.24, 14.81], [-7.57, 0.0, 14.81], [-7.57, 1.96, 14.81], [-7.57, 4.52, 14.81], [0.0, 0.0, 16.09], [0.0, 3.24, 16.77], [0.0, 0.0, 18.05], [-7.57, 3.24, 18.05], [-7.57, 5.21, 18.05], [-7.57, 1.28, 18.05], [0.0, 3.24, 19.33], [0.0, 0.0, 20.01], [-0.0, 3.24, 21.25], [-7.56, 6.48, 21.32], [-7.56, 1.96, 21.36], [-7.57, 4.52, 21.28], [-9.07, 6.43, 22.61], [-9.08, 3.34, 23.23], [-0.05, 0.07, 24.59], [-7.54, 3.29, 24.39], [-7.66, 5.24, 24.84], [-7.59, 1.32, 24.49], [-8.98, 3.14, 25.79], [-1.48, 1.93, 39.1], [-3.75, 3.56, 38.87], [-3.75, 1.93, 36.81], [-1.48, 3.56, 36.76], [-1.48, 1.94, 34.47], [-3.75, 3.56, 34.47], [-3.75, 1.93, 32.2], [-1.48, 3.55, 32.2], [-1.48, 1.91, 29.87], [-3.76, 3.55, 29.88], [-3.75, 1.87, 27.57], [-1.49, 3.55, 27.85], [-6.02, 1.93, 39.1], [-8.29, 3.56, 38.87], [-8.29, 1.93, 36.81], [-6.02, 3.56, 36.76], [-6.02, 1.94, 34.47], [-8.29, 3.56, 34.47], [-8.3, 1.93, 32.2], [-6.02, 3.55, 32.2], [-6.02, 1.94, 29.91], [-8.29, 3.55, 29.88], [-8.3, 1.87, 27.56], [-6.01, 3.53, 27.77], [-1.48, 5.18, 39.1], [-3.75, 0.31, 38.87], [-3.75, 5.18, 36.81], [-1.48, 0.31, 36.76], [-1.48, 5.18, 34.47], [-3.75, 0.31, 34.47], [-3.75, 5.18, 32.2], [-1.48, 0.31, 32.21], [-1.48, 5.18, 29.87], [-3.75, 0.3, 29.91], [-3.82, 5.23, 27.59], [-1.48, 0.28, 27.71], [-6.02, 5.18, 39.1], [-8.29, 0.31, 38.87], [-8.29, 5.18, 36.81], [-6.02, 0.31, 36.76], [-6.02, 5.18, 34.47], [-8.29, 0.31, 34.47], [-8.3, 5.17, 32.2], [-6.02, 0.31, 32.22], [-6.02, 5.17, 29.91], [-8.3, 0.3, 29.9], [-8.22, 5.24, 27.59], [-6.02, 0.31, 27.82]], "relaxed_positions_A": [[-6.06, 0.01, 6.98], [-6.05, 3.24, 8.39], [-4.54, 0.0, 8.13], [-4.54, 2.02, 8.18], [-4.54, 4.47, 8.17], [-6.06, 6.48, 9.54], [-6.05, 3.25, 10.3], [-6.05, 0.0, 11.51], [-4.54, 3.24, 11.59], [-4.54, 5.2, 11.55], [-4.54, 1.29, 11.55], [-6.05, 3.24, 12.84], [-6.05, 0.0, 13.53], [-6.05, 3.24, 14.81], [-4.54, 0.0, 14.81], [-4.54, 1.96, 14.81], [-4.54, 4.52, 14.81], [-6.05, 0.0, 16.09], [-6.05, 3.24, 16.77], [-6.05, 0.0, 18.05], [-4.54, 3.24, 18.05], [-4.54, 5.21, 18.05], [-4.54, 1.28, 18.05], [-6.05, 3.24, 19.33], [-6.05, 0.0, 20.01], [-6.05, 3.25, 21.26], [-4.56, 6.47, 21.35], [-4.54, 1.96, 21.33], [-4.53, 4.51, 21.25], [-6.06, 6.39, 22.67], [-6.06, 3.38, 23.19], [-6.05, 0.08, 24.97], [-4.57, 3.28, 24.44], [-4.46, 5.24, 24.82], [-4.55, 1.3, 24.45], [-6.05, 3.27, 25.69], [-3.03, 0.01, 6.98], [-3.02, 3.24, 8.39], [-1.52, 0.0, 8.13], [-1.51, 2.02, 8.18], [-1.51, 4.47, 8.17], [-3.03, 6.48, 9.54], [-3.03, 3.25, 10.3], [-3.03, 0.0, 11.51], [-1.51, 3.24, 11.59], [-1.51, 5.2, 11.55], [-1.51, 1.29, 11.55], [-3.03, 3.24, 12.84], [-3.03, 0.0, 13.53], [-3.03, 3.24, 14.81], [-1.51, 0.0, 14.81], [-1.51, 1.96, 14.81], [-1.51, 4.52, 14.81], [-3.03, 0.0, 16.09], [-3.03, 3.24, 16.77], [-3.03, 0.0, 18.05], [-1.51, 3.24, 18.05], [-1.51, 5.21, 18.05], [-1.51, 1.28, 18.05], [-3.03, 3.24, 19.33], [-3.03, 0.0, 20.01], [-3.02, 3.24, 21.28], [-1.51, 6.47, 21.3], [-1.51, 1.95, 21.33], [-1.51, 4.51, 21.26], [-3.02, 6.43, 22.6], [-3.02, 3.34, 23.26], [-3.0, 0.07, 24.58], [-1.51, 3.26, 24.56], [-1.52, 5.21, 24.63], [-1.51, 1.33, 24.39], [-3.13, 3.02, 25.79], [-0.0, 0.01, 6.98], [-9.08, 3.24, 8.39], [-7.57, 0.0, 8.13], [-7.56, 2.02, 8.18], [-7.56, 4.47, 8.17], [-0.0, 6.48, 9.54], [-0.0, 3.25, 10.3], [-9.08, 0.0, 11.51], [-7.57, 3.24, 11.59], [-7.57, 5.2, 11.55], [-7.57, 1.29, 11.55], [0.0, 3.24, 12.84], [0.0, 0.0, 13.53], [0.0, 3.24, 14.81], [-7.57, 0.0, 14.81], [-7.57, 1.96, 14.81], [-7.57, 4.52, 14.81], [0.0, 0.0, 16.09], [0.0, 3.24, 16.77], [0.0, 0.0, 18.05], [-7.57, 3.24, 18.05], [-7.57, 5.21, 18.05], [-7.57, 1.28, 18.05], [0.0, 3.24, 19.33], [0.0, 0.0, 20.01], [-0.0, 3.24, 21.28], [-7.55, 6.47, 21.35], [-7.57, 1.96, 21.33], [-7.58, 4.51, 21.25], [-9.08, 6.43, 22.61], [-9.09, 3.34, 23.26], [-0.03, 0.07, 24.59], [-7.54, 3.28, 24.45], [-7.65, 5.24, 24.83], [-7.56, 1.3, 24.45], [-8.98, 3.02, 25.79], [-1.51, 2.14, 39.28], [-3.78, 3.76, 39.06], [-3.78, 2.14, 36.99], [-1.51, 3.76, 36.94], [-1.51, 2.14, 34.66], [-3.78, 3.76, 34.66], [-3.78, 2.14, 32.38], [-1.51, 3.76, 32.41], [-1.51, 2.14, 30.09], [-3.8, 3.75, 30.13], [-3.74, 2.08, 27.71], [-1.51, 3.79, 28.1], [-6.05, 2.14, 39.28], [-8.32, 3.76, 39.06], [-8.32, 2.14, 36.99], [-6.05, 3.76, 36.94], [-6.05, 2.14, 34.66], [-8.32, 3.76, 34.66], [-8.31, 2.14, 32.38], [-6.05, 3.76, 32.41], [-6.05, 2.14, 30.07], [-8.3, 3.75, 30.13], [-8.36, 2.08, 27.71], [-6.05, 3.72, 27.95], [-1.51, 5.38, 39.28], [-3.78, 0.51, 39.06], [-3.78, 5.38, 36.99], [-1.51, 0.51, 36.94], [-1.51, 5.38, 34.66], [-3.78, 0.52, 34.66], [-3.78, 5.38, 32.39], [-1.51, 0.52, 32.42], [-1.51, 5.39, 30.11], [-3.78, 0.51, 30.12], [-3.82, 5.43, 27.83], [-1.51, 0.47, 27.94], [-6.05, 5.38, 39.28], [-8.32, 0.51, 39.06], [-8.32, 5.38, 36.99], [-6.05, 0.51, 36.94], [-6.05, 5.38, 34.66], [-8.32, 0.52, 34.66], [-8.32, 5.38, 32.39], [-6.05, 0.52, 32.41], [-6.05, 5.38, 30.1], [-8.31, 0.51, 30.12], [-8.27, 5.43, 27.83], [-6.05, 0.5, 27.95]], "largest_force_eV_per_A": 0.06}, "run_times": ["structure search with the learned potential PET-MAD and D3 (156 atoms): 260 s on 16 vCPUs (AMD EPYC).", "r²SCAN+rVV10 potentials and edges of a bulk crystal in our DFT code (6 atoms): 3 s on 16 vCPUs (AMD EPYC).", "HSE06 band edges of a bulk crystal in our DFT code (6 atoms): 5 s on 16 vCPUs (Intel Xeon).", "r²SCAN+rVV10 relaxation of a slab in our DFT code, 3 runs (48 to 156 atoms): 87 to 1,397 s each on 16 vCPUs (AMD EPYC).", "r²SCAN+rVV10 single point of a slab in our DFT code, 3 runs (48 to 156 atoms): 47 to 566 s each on 16 vCPUs (AMD EPYC)."]}